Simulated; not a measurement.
{"formula": "SrSb2O6", "space_group": "P6_3/mcm", "property": "dielectric response", "method": {"name": "r²SCAN perturbation theory, at 0 K", "program": "dft", "known_error": "In our tests against measurements, in r²SCAN, electronic permittivities of main-group and closed-shell compounds were typically 4% too high (65 crystals), and static ones under 20 were 4% off (85, mostly measured at room temperature)."}, "notes": ["The indices and the reflectance, at normal incidence, hold well below the gap and above the vibrations, and the polarisability is by Clausius and Mossotti's relation. A single permittivity is a mean over directions, and the single index and the reflectance follow from the mean electronic permittivity. The principal indices are listed lowest first, and the birefringence is their spread.", "Tensors have x along a and y in the plane of a and b, and a Born tensor is that of the atom at its site's listed position, with a row for each direction of the field.", "The listed frequencies are harmonic, at Γ and transverse, with each degenerate set given once. Stability away from Γ wasn't calculated.", "The values leave out spin–orbit coupling.", "The remaining notes are on the crystal's structure and ground state.", "The gap in r²SCAN is typically 20 to 30% too narrow, by our tests."], "structure": {"cell": {"a": 5.279, "c": 10.892}, "sites": [["Sr", "2a", 0, 0, 0.25], ["Sb", "4d", "1/3", "2/3", 0], ["O", "12k", 0.3763, 0, 0.1016]], "relaxed_in": "r²SCAN", "starting_structure": "a guess, made by putting other elements into another crystal's structure, and relaxing or resizing it with learned potentials"}, "values": {"static_permittivity": 8.38, "electronic_permittivity": 3.22, "ionic_permittivity": 5.16, "refractive_index": 1.79, "principal_refractive_indices": [1.685, 1.847, 1.847], "birefringence": 0.162, "reflectance_below_the_gap": 0.081, "electronic_polarisability_Å3_per_formula_unit": 13.3, "static_permittivity_tensor": [[9.13, 0, 0], [0, 9.13, 0], [0, 0, 6.89]], "electronic_permittivity_tensor": [[3.41, 0, 0], [0, 3.41, 0], [0, 0, 2.84]], "born_charges_e": [{"site": "Sr", "mean": 2.63, "tensor": [[2.37, 0, 0], [0, 2.37, 0], [0, 0, 3.15]]}, {"site": "Sb", "mean": 4.23, "tensor": [[4.93, 0, 0], [0, 4.93, 0], [0, 0, 2.84]]}, {"site": "O", "mean": -1.85, "tensor": [[-1.61, 0, 0.31], [0, -2.47, 0], [0.42, 0, -1.47]]}], "infrared_active_frequencies_cm-1": [131, 143, 267, 312, 533, 553, 584], "permittivity_that_each_adds": [1.03, 0.99, 0.01, 1.54, 1.01, 0.23, 0.35], "other_optical_frequencies_cm-1": [53, 100, 114, 150, 156, 183, 201, 215, 274, 292, 302, 306, 316, 319, 501, 509, 518, 550, 603, 607, 661, 661, 663, 663, 663, 665, 688], "highest_polar_longitudinal_frequency_cm-1": 695}, "ground_state": {"method": "r²SCAN", "program": "dft", "energy_above_hull_meV_per_atom": 0, "magnetic_order": "none"}, "notes_on_the_results": {"notes": ["Of the 5.16 that the ions add to the mean permittivity, 1.54 comes from the vibration at 312 cm⁻¹ (kinetic energy 86% O and 14% Sb), 1.03 from that at 131 cm⁻¹ (79% Sr and 15% Sb) and 1.01 from that at 533 cm⁻¹ (88% O and 12% Sb). The polar vibrations' mean frequency, weighted by what each adds and taken over inverse squares, is 200 cm⁻¹.", "The lowest optical vibration's kinetic energy is 71% Sb and 29% O, and the highest one's 78% O and 22% Sb.", "The structure's symmetry forbids piezoelectricity."]}, "run_times": {"this_property": ["r²SCAN DFPT Γ-point phonons, permittivity and Born charges with their ground state (18 atoms, 75 k-points, further k-points of its own for the field's response): 40 s on 16 vCPUs (Intel Xeon)."]}}